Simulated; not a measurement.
{"series": "Adsorption of single atoms on hydroxylated monoclinic ZrO₂(-111), with 4.5 bridging OH per nm²", "what_changes": "the element", "about": "These values are gathered from the members' own records, and the series may have further members that aren't given here. A pair of members is compared in the methods that have both. The methods disagree on it if two put it in opposite orders, each by more than any stated margin, and it's otherwise too close to tell if one is within that margin. Signs are counted likewise. A percentage is null where the mean size is within the margin. Agreement between methods doesn't show that they're right.", "quantities": [{"quantity": "adsorption energy, in eV", "methods_and_checks": ["Plane-wave PAW DFT, with one adsorbate in a periodic slab's cell. A learned potential proposed the poses, r²SCAN+rVV10 relaxed the best, and the other functionals took its lowest structure, which they relaxed again on metals and left as it was elsewhere, so another form may be lower in them. Each value is for the lowest structure found in which the adsorbate stays whole, counted from the clean slab and the free adsorbate, and is negative for binding. A member that reacted in every start, or in effect in its lowest structure, is missing. Reactions weren't searched for and no barrier was calculated, so a member with no remark on a lower product may be only metastable too. Members can also differ in their cell, as each one's coverage shows, and unlike surfaces in their slab's thickness and in how fully they're ended."], "members": [{"member": "H", "note": "0.8 per nm²; H bonded to the surface's O at 0.97 Å, with 1 Zr–O bond of the slab opened; its class is unchecked against measurements", "r²SCAN+rVV10": -0.98, "rev-vdW-DF2": -1.03, "RPBE-D3": -0.93, "HSE06-D3": -1.13, "ωB97M-V": -0.93}, {"member": "N", "note": "0.8 per nm²; N bonded to the surface's Zr at 2.21 Å; its class is unchecked against measurements", "r²SCAN+rVV10": -1.58, "rev-vdW-DF2": -1.86, "RPBE-D3": -1.53, "HSE06-D3": -1.62, "ωB97M-V": -1.42}, {"member": "O", "note": "0.8 per nm²; O bonded to the surface's Zr at 2.19 Å, with 1 Zr–O bond of the slab opened, reaching below the outermost atoms; its class is unchecked against measurements", "r²SCAN+rVV10": -2.66, "rev-vdW-DF2": -2.92, "RPBE-D3": -2.41, "HSE06-D3": -2.45, "ωB97M-V": -2.52}, {"member": "F", "note": "0.8 per nm²; F bonded to the surface's Zr at 2.00 Å, hydrogen-bonded, with 1 Zr–O bond of the slab opened; its class is unchecked against measurements", "r²SCAN+rVV10": -2.95, "rev-vdW-DF2": -3.09, "RPBE-D3": -2.78, "HSE06-D3": -2.74, "ωB97M-V": -2.55}, {"member": "S", "note": "0.8 per nm²; S bonded to the surface's O at 1.74 Å, hydrogen-bonded; its class is unchecked against measurements", "r²SCAN+rVV10": -2.42, "rev-vdW-DF2": -2.42, "RPBE-D3": -2.0, "HSE06-D3": -2.53, "ωB97M-V": -2.33}, {"member": "Cl", "note": "0.8 per nm²; Cl bonded to the surface's Zr at 2.61 Å, hydrogen-bonded; its class is unchecked against measurements", "r²SCAN+rVV10": -1.59, "rev-vdW-DF2": -1.47, "RPBE-D3": -1.29, "HSE06-D3": -1.51, "ωB97M-V": -1.22}, {"member": "Br", "note": "0.8 per nm²; Br bonded to the surface's Zr at 2.83 Å, hydrogen-bonded; its class is unchecked against measurements", "r²SCAN+rVV10": -1.21, "rev-vdW-DF2": -1.12, "RPBE-D3": -0.96, "HSE06-D3": -1.15, "ωB97M-V": -0.81}], "agreement": {"margin": 0.05, "all methods": {"on_each_member's_sign": {"agree": 7, "disagree": 0}, "on_each_pair's_order": {"agree": 17, "disagree": 2, "too_close_to_tell": 2}}, "rev-vdW-DF2 against r²SCAN+rVV10": {"on_each_member's_sign": {"agree": 7, "disagree": 0}, "on_each_pair's_order": {"agree": 20, "disagree": 0, "too_close_to_tell": 1}, "mean_difference": -0.0743, "mean_absolute_difference_as_percent_of_the_mean_size": 7.0, "mean_absolute_difference_in_changes_between_members_as_percent_of_their_mean_size": 21.1}, "RPBE-D3 against r²SCAN+rVV10": {"on_each_member's_sign": {"agree": 7, "disagree": 0}, "on_each_pair's_order": {"agree": 19, "disagree": 0, "too_close_to_tell": 2}, "mean_difference": 0.213, "mean_absolute_difference_as_percent_of_the_mean_size": 11.1, "mean_absolute_difference_in_changes_between_members_as_percent_of_their_mean_size": 17.5}, "HSE06-D3 against r²SCAN+rVV10": {"on_each_member's_sign": {"agree": 7, "disagree": 0}, "on_each_pair's_order": {"agree": 18, "disagree": 1, "too_close_to_tell": 2}, "mean_difference": 0.0371, "mean_absolute_difference_as_percent_of_the_mean_size": 6.4, "mean_absolute_difference_in_changes_between_members_as_percent_of_their_mean_size": 19.1}, "ωB97M-V against r²SCAN+rVV10": {"on_each_member's_sign": {"agree": 7, "disagree": 0}, "on_each_pair's_order": {"agree": 18, "disagree": 1, "too_close_to_tell": 2}, "mean_difference": 0.23, "mean_absolute_difference_as_percent_of_the_mean_size": 12.0, "mean_absolute_difference_in_changes_between_members_as_percent_of_their_mean_size": 19.7}}}]}